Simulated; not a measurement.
{"series": "Diffusion of Rh along the Σ5 (310)[001] symmetric tilt boundary of metals", "what_changes": "the host", "about": "These values are gathered from the members' own records, and the series may have further members that aren't given here. A pair of members is compared in the methods that have both. The methods disagree on it if two put it in opposite orders, each by more than any stated margin, and it's otherwise too close to tell if one is within that margin. Signs are counted likewise. A percentage is null where the mean size is within the margin. Agreement between methods doesn't show that they're right.", "quantities": [{"quantity": "activation energy in the easiest direction, in eV", "methods_and_checks": ["r²SCAN forms and saddles in the DFT code, from a learned potential's search, with the other methods as single points on those structures, scaled to their own lattices. They're at 0 K, with one defect in a small periodic cell. Each activation energy counts from the lowest state in its own cell, so a boundary that binds the mover can have a higher one than the crystal and still carry more. H, B, C, N and O were made to travel only as interstitials. This sort missed its lab check, of activation energies in metals. Differences between guests in one metal were off by 0.41 eV, or 148% of their measured size. Differences between metals' self-diffusion were off by 0.50 eV, or 54% of their measured size. Most guests' measurements are of the triple product, which includes segregation, and were compared with the route's top over the guest in the perfect crystal. The median of three of our higher-energy boundaries stood for a polycrystal. Each was taken in its easiest direction, though a real polycrystal needs the harder ones too."], "members": [{"member": "Cu (fcc)", "r²SCAN": 1.33, "PBEsol": 1.34, "RPBE": 1.05}, {"member": "Mo (bcc)", "r²SCAN": 2.37, "PBEsol": 2.29, "RPBE": 2.16}, {"member": "Ir (fcc)", "r²SCAN": 2.26, "PBEsol": 2.25, "RPBE": 2.07}], "agreement": {"margin": 0.05, "all methods": {"on_each_member's_sign": {"agree": 3, "disagree": 0}, "on_each_pair's_order": {"agree": 2, "disagree": 0, "too_close_to_tell": 1}}, "PBEsol against r²SCAN": {"on_each_member's_sign": {"agree": 3, "disagree": 0}, "on_each_pair's_order": {"agree": 2, "disagree": 0, "too_close_to_tell": 1}, "mean_difference": -0.0267, "mean_absolute_difference_as_percent_of_the_mean_size": 1.7, "mean_absolute_difference_in_changes_between_members_as_percent_of_their_mean_size": 8.7}, "RPBE against r²SCAN": {"on_each_member's_sign": {"agree": 3, "disagree": 0}, "on_each_pair's_order": {"agree": 3, "disagree": 0}, "mean_difference": -0.227, "mean_absolute_difference_as_percent_of_the_mean_size": 11.4, "mean_absolute_difference_in_changes_between_members_as_percent_of_their_mean_size": 8.7}}}, {"quantity": "segregation energy of the lowest state, in eV (negative where it's bound)", "methods_and_checks": ["r²SCAN forms and saddles in the DFT code, from a learned potential's search, with the other methods as single points on those structures, scaled to their own lattices. They're at 0 K, with one defect in a small periodic cell. Each activation energy counts from the lowest state in its own cell, so a boundary that binds the mover can have a higher one than the crystal and still carry more. H, B, C, N and O were made to travel only as interstitials. This sort missed its lab check, of activation energies in metals. Differences between guests in one metal were off by 0.41 eV, or 148% of their measured size. Differences between metals' self-diffusion were off by 0.50 eV, or 54% of their measured size. Most guests' measurements are of the triple product, which includes segregation, and were compared with the route's top over the guest in the perfect crystal. The median of three of our higher-energy boundaries stood for a polycrystal. Each was taken in its easiest direction, though a real polycrystal needs the harder ones too."], "members": [{"member": "Cu (fcc)", "r²SCAN": -0.26, "PBEsol": -0.26, "RPBE": -0.12}, {"member": "Mo (bcc)", "r²SCAN": -0.86, "PBEsol": -0.83, "RPBE": -0.8}, {"member": "Ir (fcc)", "r²SCAN": -0.16, "PBEsol": -0.13, "RPBE": -0.16}], "agreement": {"margin": 0.05, "all methods": {"on_each_member's_sign": {"agree": 3, "disagree": 0}, "on_each_pair's_order": {"agree": 2, "disagree": 0, "too_close_to_tell": 1}}, "PBEsol against r²SCAN": {"on_each_member's_sign": {"agree": 3, "disagree": 0}, "on_each_pair's_order": {"agree": 3, "disagree": 0}, "mean_difference": 0.02, "mean_absolute_difference_as_percent_of_the_mean_size": 4.7, "mean_absolute_difference_in_changes_between_members_as_percent_of_their_mean_size": 4.3}, "RPBE against r²SCAN": {"on_each_member's_sign": {"agree": 3, "disagree": 0}, "on_each_pair's_order": {"agree": 2, "disagree": 0, "too_close_to_tell": 1}, "mean_difference": 0.0667, "mean_absolute_difference_as_percent_of_the_mean_size": 15.6, "mean_absolute_difference_in_changes_between_members_as_percent_of_their_mean_size": 20.0}}}, {"quantity": "activation energy in the easiest direction less the perfect crystal's, in eV", "methods_and_checks": ["r²SCAN forms and saddles in the DFT code, from a learned potential's search, with the other methods as single points on those structures, scaled to their own lattices. They're at 0 K, with one defect in a small periodic cell. Each activation energy counts from the lowest state in its own cell, so a boundary that binds the mover can have a higher one than the crystal and still carry more. H, B, C, N and O were made to travel only as interstitials. This sort missed its lab check, of activation energies in metals. Differences between guests in one metal were off by 0.41 eV, or 148% of their measured size. Differences between metals' self-diffusion were off by 0.50 eV, or 54% of their measured size. Most guests' measurements are of the triple product, which includes segregation, and were compared with the route's top over the guest in the perfect crystal. The median of three of our higher-energy boundaries stood for a polycrystal. Each was taken in its easiest direction, though a real polycrystal needs the harder ones too."], "members": [{"member": "Cu (fcc)", "r²SCAN": -1.05, "PBEsol": -1.16, "RPBE": -1.06}, {"member": "Mo (bcc)", "r²SCAN": -1.51, "PBEsol": -1.42, "RPBE": -1.3}, {"member": "Ir (fcc)", "r²SCAN": -2.07, "PBEsol": -2.46, "RPBE": -1.99}], "agreement": {"margin": 0.05, "all methods": {"on_each_member's_sign": {"agree": 3, "disagree": 0}, "on_each_pair's_order": {"agree": 3, "disagree": 0}}, "PBEsol against r²SCAN": {"on_each_member's_sign": {"agree": 3, "disagree": 0}, "on_each_pair's_order": {"agree": 3, "disagree": 0}, "mean_difference": -0.137, "mean_absolute_difference_as_percent_of_the_mean_size": 12.7, "mean_absolute_difference_in_changes_between_members_as_percent_of_their_mean_size": 47.1}, "RPBE against r²SCAN": {"on_each_member's_sign": {"agree": 3, "disagree": 0}, "on_each_pair's_order": {"agree": 3, "disagree": 0}, "mean_difference": 0.0933, "mean_absolute_difference_as_percent_of_the_mean_size": 6.5, "mean_absolute_difference_in_changes_between_members_as_percent_of_their_mean_size": 21.6}}}, {"quantity": "activation energy of that mover's dilute flux in the easiest direction less the perfect crystal's, in eV (with the segregation energy counted)", "methods_and_checks": ["r²SCAN forms and saddles in the DFT code, from a learned potential's search, with the other methods as single points on those structures, scaled to their own lattices. They're at 0 K, with one defect in a small periodic cell. Each activation energy counts from the lowest state in its own cell, so a boundary that binds the mover can have a higher one than the crystal and still carry more. H, B, C, N and O were made to travel only as interstitials. This sort missed its lab check, of activation energies in metals. Differences between guests in one metal were off by 0.41 eV, or 148% of their measured size. Differences between metals' self-diffusion were off by 0.50 eV, or 54% of their measured size. Most guests' measurements are of the triple product, which includes segregation, and were compared with the route's top over the guest in the perfect crystal. The median of three of our higher-energy boundaries stood for a polycrystal. Each was taken in its easiest direction, though a real polycrystal needs the harder ones too."], "members": [{"member": "Cu (fcc)", "r²SCAN": -1.31, "PBEsol": -1.41, "RPBE": -1.19}, {"member": "Mo (bcc)", "r²SCAN": -2.37, "PBEsol": -2.25, "RPBE": -2.1}, {"member": "Ir (fcc)", "r²SCAN": -2.23, "PBEsol": -2.59, "RPBE": -2.16}], "agreement": {"margin": 0.05, "all methods": {"on_each_member's_sign": {"agree": 3, "disagree": 0}, "on_each_pair's_order": {"agree": 2, "disagree": 1}}, "PBEsol against r²SCAN": {"on_each_member's_sign": {"agree": 3, "disagree": 0}, "on_each_pair's_order": {"agree": 2, "disagree": 1}, "mean_difference": -0.113, "mean_absolute_difference_as_percent_of_the_mean_size": 9.8, "mean_absolute_difference_in_changes_between_members_as_percent_of_their_mean_size": 45.3}, "RPBE against r²SCAN": {"on_each_member's_sign": {"agree": 3, "disagree": 0}, "on_each_pair's_order": {"agree": 2, "disagree": 1}, "mean_difference": 0.153, "mean_absolute_difference_as_percent_of_the_mean_size": 7.8, "mean_absolute_difference_in_changes_between_members_as_percent_of_their_mean_size": 18.9}}}]}